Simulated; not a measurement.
{"material": "P6₃/mmc Cr₂AlC(0001) on R-3 La₄Ti₃O₁₂(0001)", "family": "metals on semiconductors and insulators", "design": {"substrate": "La4Ti3O12", "film": "Cr2AlC", "fit": 1}, "method": "One abrupt interface between two stoichiometric slabs in vacuum, at 0 K, with the film strained to the substrate. Indices are on the axes of each space group's standard setting. Each crystal was relaxed beforehand in r²SCAN+rVV10 in VASP. The learned potential PET-MAD ranked its faces and endings, and with D3 chose the arrangement, and but for magnetic metals and some other magnets set the film's thinning and inner displacements and each slab's far face, which DFT holds as they are. r²SCAN+rVV10 in our DFT code (PAW, 480 eV, dipole correction) relaxed up to 6 Å on each side of the interface, and the same atoms of each slab alone, for up to three pairs of endings. The values are those of the pair with the highest work of separation less the cost of its two cuts, which is the potential's less what the bare slabs gain in DFT. Band edges are those of the unstrained bulk crystals in HSE06, plus any spin–orbit shift from r²SCAN in VASP, lined up by the atoms' potentials in each slab's middle, and followed to the interface along any field there.", "check_against_measurements": {"summary": "The barriers were compared with published measurements on 249 pairs, whatever face was measured and with a pair's two barriers related by its measured gap, and were 0.45 eV off for electrons and 0.53 for holes (root mean square), with the largest misses on wide gaps. Their differences between two substrates under one metal beat predicting none, though for electrons only narrowly without the gaps of over 5 eV, but those between two metals on one substrate didn't: they were 0.44 eV off against 0.38, though 70% of those measured at 0.2 eV or more had the right sign. The works were compared with those of 62 pairs, mostly from liquid drops on ceramics or glass and then raised by 28% (the median by which the solid metals' calculated surface energies exceed their liquids' measured surface tensions), and were 0.76 J/m² too high on average, most of all on nitrides, SiC and diamond, and their differences were worse than predicting none (1.04 against 0.54 J/m²). The dipole is unchecked. Where two metals' barriers were calculated to differ by 0.65 eV or more, the measured difference was typically a third of that, so a ranking of metals is the calculation's, and may not hold in real contacts. The 25 electron barriers that were calculated at 0.6 eV or less, with 1.5 eV or more for holes, were 0.5 eV too low on average. About a fifth of the library was added after this comparison: most of its magnets, ordered alloys and semimetals, every crystal of over 24 atoms, and those with Pr, Nd or a noble gas. Eleven electron barriers with those metals, seven of them Cr's, were then 0.77 eV off, or 0.43 without Cr on BN, which was 2.2 eV too low. Three more were stopped unfinished.", "properties": {"electron barrier": {"bar": "missed, with an error in a change of substrate of 0.63 eV, against a bar of 0.40 and 1.31 for predicting no change", "least_change_taken_as_resolved": "0.65 eV"}, "hole barrier": {"bar": "missed, with an error in a change of substrate of 0.80 eV, against a bar of 0.40 and 1.71 for predicting no change", "least_change_taken_as_resolved": "0.8 eV"}}, "failed": {"a barrier's change between two metals on one substrate": "an error of 0.44 eV, against a bar of 0.40 and 0.38 for predicting no change", "work of separation": "an error in a change of 1.04 J/m², against a bar of 0.45 and 0.54 for predicting no change"}}, "known_limit": "Against measurements of liquid metals on crystals with a gap, this method's works of separation did worse than predicting no change. They are those of ideal, clean faces, and can be many times the measured ones, above all on diamond, SiC and nitrides. Our DFT code often warns that a k-mesh, which is shifted off Γ, lacks the crystal's symmetry. For 107 bulk crystals with that warning, the HSE06 gaps were within 0.1 eV of VASP's. Its effect on the slabs is untested.", "warnings": ["Cr₂AlC is taken to have no magnetic order, and so has no spin here, whether or not r²SCAN would give it a moment.", "Nothing tests how far the two crystals would react in time, or whether this interface could be grown. Other faces, endings or oxygen contents can give very different values."], "substrate": {"formula": "La4Ti3O12", "space_group": "R-3", "lattice_lengths_A": [5.55, 5.55, 26.082], "face": "(0001)", "cells_in_the_ending": 1, "outer_planes_before_relaxing": "La, O₃ at 0.3 Å, Ti at 1.1 Å, LaO₃ at 2.4 Å", "on_the_relaxed_bare_face": "each element's outermost atom lies at a depth of 0.0 Å for La, 0.0 Å for O and 0.8 Å for Ti", "hse06_gap_eV": 4.5, "r2scan_rvv10_gap_without_spin_orbit_coupling_eV": 3.38, "spin_orbit_coupling_included": true, "bare_ionisation_energy_eV": 6.14, "bare_electron_affinity_eV": 1.64}, "film": {"formula": "Cr2AlC", "space_group": "P6_3/mmc", "lattice_lengths_A": [2.824, 2.824, 12.603], "face": "(0001)", "cells_in_the_ending": 1, "outer_planes_before_relaxing": "Cr, C at 1.1 Å, Cr at 2.1 Å", "on_the_relaxed_bare_face": "each element's outermost atom lies at a depth of 0.0 Å for Cr, 1.0 Å for C and 4.2 Å for Al", "note": "The lattice lengths are the unstrained crystal's, and the bare levels the strained film's.", "bare_work_function_eV": 4.77}, "fit": "4 cells of Cr₂AlC(0001) on 1 of La₄Ti₃O₁₂(0001), with [2-1-10] along [1-210], in 26.7 Å² and 89 atoms; the film is strained by −1.8% and −1.8% in the plane and +0.8% along its normal", "values": {"electron_barrier_eV": 0.56, "hole_barrier_eV": 3.93, "work_of_separation_J_per_m2": 2.21, "shortest_distance_across_A": 2.02, "interface_dipole_eV": 2.57}, "standard_errors": {}, "definitions": {"electron_barrier_eV": "The substrate's conduction edge less the Fermi level.", "hole_barrier_eV": "The Fermi level less the substrate's valence edge.", "work_of_separation_J_per_m2": "The energy to part the interface into two relaxed slabs, with the film still strained.", "shortest_distance_across_A": "The shortest distance between an atom of the substrate and one of the film.", "interface_dipole_eV": "How far joining raises the film's levels against the substrate's, from where a common vacuum level puts them."}, "search": ["the learned potential PET-MAD, with D3's dispersion, relaxed 32 placings of 2 pairs of endings, and has a work of separation of 1.83 J/m² for this one", "La₄Ti₃O₁₂ ends, before relaxing and in one cell of its face, in La, O₃ at 0.3 Å, Ti at 1.1 Å, LaO₃ at 2.4 Å", "Cr₂AlC ends, before relaxing and in one cell of its face, in Cr, C at 1.1 Å, Cr at 2.1 Å"], "other_endings": ["in the same DFT with Cr₂AlC ending in Al, Cr at 2.1 Å, which ranks 1.71 J/m² behind: electron barrier 2.25 eV, hole barrier 2.25 eV, dipole +0.58 eV and work of separation 0.44 J/m², with a bare work function of 4.47 eV for Cr₂AlC and Al–O nearest across (its joined cell's furthest atom, of La, moved 0.25 Å)"], "bonding": "shortest distance across 2.02 Å (Cr–O, the film's atom first); contacts within 1.17 times their covalent radii and 0.7 Å of both atoms' shortest: Cr–O 11.2 per nm² at 2.02–2.03 Å, Cr–La 3.7 per nm² at 2.25 Å", "structure": {"cell_A": [[5.55, 0.0, 0.0], [-2.775, 4.806, 0.0], [0.0, 0.0, 50.4]], "symbols": "La O O O Ti La O O O Ti O O O La Ti O O O La La O O O Ti La O O O Ti O O O La Ti O O O La La O O O Ti La O O O Ti O O O La Ti O O O La Al Cr C Cr Al Cr C Cr Al Cr C Cr Al Cr C Cr Al Cr C Cr Al Cr C Cr Al Cr C Cr Al Cr C Cr", "substrate_atoms": 57, "positions_from_the_learned_potential_A": [[-0.0, 3.21, 6.87], [3.93, 0.42, 6.9], [1.17, 1.2, 6.9], [3.22, 3.19, 6.9], [2.77, 1.6, 7.68], [5.55, 0.0, 8.81], [1.53, 2.73, 9.01], [-1.19, 2.11, 9.02], [-0.36, 4.77, 9.01], [0.0, 3.2, 10.15], [-1.54, 3.71, 11.21], [1.22, 4.29, 11.2], [0.34, 1.61, 11.21], [2.77, 1.6, 11.31], [2.77, 4.81, 12.49], [4.31, 1.14, 13.3], [1.6, 0.5, 13.3], [2.41, 3.17, 13.3], [0.0, 3.2, 13.61], [2.77, 1.6, 15.3], [-1.54, 3.67, 15.61], [1.17, 4.3, 15.61], [0.37, 1.64, 15.61], [0.0, 0.0, 16.42], [-0.0, 3.2, 17.61], [4.32, 1.08, 17.72], [1.55, 0.52, 17.72], [2.45, 3.2, 17.72], [2.77, 1.6, 18.8], [1.23, 2.12, 19.88], [4.0, 2.68, 19.88], [3.1, 0.0, 19.88], [0.0, 0.0, 20.0], [-0.0, 3.2, 21.18], [-1.24, 4.34, 22.0], [1.6, 3.71, 22.0], [-0.37, 1.57, 22.0], [2.77, 1.6, 22.3], [-2.77, 4.81, 24.0], [1.24, 2.07, 24.3], [3.95, 2.7, 24.3], [3.14, 0.04, 24.3], [0.0, 3.2, 25.12], [2.78, 1.6, 26.26], [-1.23, 4.26, 26.44], [1.53, 3.73, 26.44], [-0.3, 1.6, 26.43], [2.77, 4.81, 27.44], [4.03, 0.56, 28.61], [1.24, 1.03, 28.61], [3.04, 3.22, 28.62], [0.0, 3.21, 28.74], [2.78, 1.6, 29.93], [1.44, 2.58, 30.78], [-1.25, 2.26, 30.78], [-0.17, 4.76, 30.78], [5.55, 0.0, 30.6], [4.16, 0.8, 43.53], [0.01, 4.8, 41.35], [2.78, 1.6, 40.27], [4.17, 0.8, 39.17], [0.0, 4.8, 37.07], [4.15, 0.81, 34.96], [2.78, 1.6, 33.81], [-0.03, 4.79, 32.75], [1.39, 0.8, 43.53], [-2.77, 4.8, 41.35], [0.01, 1.6, 40.27], [1.39, 0.8, 39.17], [-2.77, 4.8, 37.06], [1.42, 0.81, 34.97], [0.02, 1.65, 33.89], [0.01, 0.0, 32.98], [2.78, 3.2, 43.53], [1.39, 2.4, 41.35], [1.39, 4.0, 40.27], [2.78, 3.2, 39.17], [1.39, 2.4, 37.07], [2.78, 3.18, 34.96], [1.35, 4.0, 33.88], [1.4, 2.45, 32.75], [0.0, 3.2, 43.53], [-1.38, 2.4, 41.35], [-1.38, 4.0, 40.27], [0.01, 3.2, 39.17], [-1.38, 2.4, 37.07], [0.01, 3.2, 35.0], [-1.35, 3.97, 33.88], [-1.34, 2.38, 32.75]], "relaxed_positions_A": [[0.0, 3.21, 6.87], [3.93, 0.42, 6.9], [1.17, 1.2, 6.9], [3.22, 3.19, 6.9], [2.77, 1.6, 7.68], [5.55, 0.0, 8.81], [1.53, 2.73, 9.01], [-1.19, 2.11, 9.02], [-0.36, 4.77, 9.01], [0.0, 3.2, 10.15], [-1.54, 3.71, 11.21], [1.22, 4.29, 11.2], [0.34, 1.61, 11.21], [2.77, 1.6, 11.31], [2.77, 4.81, 12.49], [4.31, 1.14, 13.3], [1.6, 0.5, 13.3], [2.41, 3.17, 13.3], [0.0, 3.2, 13.61], [2.77, 1.6, 15.3], [-1.54, 3.67, 15.61], [1.17, 4.3, 15.61], [0.37, 1.64, 15.61], [0.0, 0.0, 16.42], [0.0, 3.2, 17.61], [4.32, 1.08, 17.72], [1.55, 0.52, 17.72], [2.45, 3.2, 17.72], [2.77, 1.6, 18.8], [1.23, 2.12, 19.88], [4.0, 2.68, 19.88], [3.1, 0.0, 19.88], [0.0, 0.0, 20.0], [0.0, 3.2, 21.18], [-1.24, 4.34, 22.0], [1.6, 3.71, 22.0], [-0.37, 1.57, 22.0], [2.77, 1.6, 22.3], [-2.77, 4.81, 24.0], [1.24, 2.07, 24.3], [3.95, 2.7, 24.3], [3.14, 0.04, 24.3], [0.0, 3.2, 25.12], [2.78, 1.6, 26.32], [-1.23, 4.27, 26.42], [1.54, 3.74, 26.42], [-0.31, 1.6, 26.42], [2.78, 4.81, 27.46], [4.04, 0.57, 28.6], [1.25, 1.02, 28.6], [3.04, 3.22, 28.6], [0.0, 3.2, 28.75], [2.78, 1.6, 29.98], [1.42, 2.58, 30.76], [-1.25, 2.29, 30.76], [-0.17, 4.74, 30.76], [5.55, 0.0, 30.67], [4.16, 0.8, 43.5], [0.0, 4.81, 41.32], [2.78, 1.6, 40.24], [4.16, 0.8, 39.15], [0.0, 4.81, 37.06], [4.16, 0.81, 34.96], [2.78, 1.6, 33.84], [-0.02, 4.82, 32.78], [1.38, 0.8, 43.5], [-2.77, 4.81, 41.32], [0.0, 1.6, 40.24], [1.39, 0.8, 39.15], [-2.77, 4.81, 37.05], [1.4, 0.8, 34.96], [0.01, 1.64, 33.87], [0.0, -0.0, 32.92], [2.77, 3.21, 43.5], [1.39, 2.4, 41.32], [1.39, 4.01, 40.24], [2.78, 3.2, 39.15], [1.39, 2.4, 37.06], [2.78, 3.19, 34.96], [1.35, 3.99, 33.87], [1.41, 2.42, 32.78], [-0.0, 3.21, 43.5], [-1.39, 2.4, 41.32], [-1.39, 4.01, 40.24], [0.0, 3.2, 39.15], [-1.39, 2.4, 37.06], [0.0, 3.2, 34.98], [-1.35, 3.98, 33.87], [-1.38, 2.38, 32.78]], "largest_force_eV_per_A": 0.073}, "run_times": ["structure search with the learned potential PET-MAD and D3 (89 atoms): 204 s on 16 vCPUs (AMD EPYC).", "r²SCAN+rVV10 potentials and edges of a bulk crystal in our DFT code (19 atoms): 8 s on 16 vCPUs (AMD EPYC).", "HSE06 band edges of a bulk crystal in our DFT code (19 atoms): 15 s on 60 vCPUs (AMD EPYC).", "r²SCAN+rVV10 relaxation of a slab in our DFT code, 5 runs (32 to 89 atoms): 33 to 690 s each on 16 vCPUs (AMD EPYC, Intel Xeon).", "r²SCAN+rVV10 single point of a slab in our DFT code, 5 runs (32 to 89 atoms): 28 to 310 s each on 16 vCPUs (AMD EPYC, Intel Xeon)."]}